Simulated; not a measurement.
{"formula": "Ba3In2Si4", "space_group": "C2/m", "property": "plasma frequency and Fermi velocity", "method": {"name": "r²SCAN", "program": "The DFT code and BoltzTraP2 26.3.1", "known_error": "In our tests on 28 metals, its plasma frequencies missed the measured ones by 13% in the median and were mostly too high, most of all in the magnets Fe and FeSn, at 1.7 and 2.6 times the measured."}, "notes": ["BoltzTraP2 interpolated the bands from 5305 irreducible k-points. The sums over the Fermi surface are at 300 K, without spin–orbit coupling. The plasma frequency is Drude's, unscreened. All electrons are taken to have one mean free path λ, which isn't calculated. Correlations that make electrons heavier are left out."], "values": {"plasma_frequency_eV": 1.7, "rms_fermi_velocity_1e5_m_per_s": 4.04, "resistivity_times_mean_free_path_1e-16_ohm_m2": 74.3, "lowest_plasma_frequency_eV": 1.13, "highest_plasma_frequency_eV": 2.22, "resistivity_times_mean_free_path_along_best_axis_1e-16_ohm_m2": 48.9, "resistivity_times_mean_free_path_along_worst_axis_1e-16_ohm_m2": 142}, "structure": {"cell": {"a": 13.265, "b": 4.385, "c": 9.276, "beta": 110.1}, "sites": [["Ba", "2a", 0, 0, 0], ["Ba", "4i", 0.3999, 0, 0.3204], ["In", "4i", 0.2996, 0, 0.6689], ["Si", "4i", 0.1117, 0, 0.3977], ["Si", "4i", 0.2792, 0, 0.9569]], "relaxed_in": "r²SCAN", "starting_structure": "a guess, made by putting other elements into a structure that a learned potential had relaxed, and scaling its cell"}, "ground_state": {"method": "r²SCAN", "program": "dft", "energy_above_hull_meV_per_atom": 102, "magnetic_order": "none"}, "notes_on_the_results": {"notes": ["The plasma frequency is 2.22 eV along b, 1.56 at 12° from [10−1] and 1.13 at 9° from [101], with a root mean square of 1.70. On their own k-mesh, these sums have 0.19 states per eV and atom at the Fermi level.", "The resistivity times λ is 48.9 × 10⁻¹⁶ Ω m² along b, 77.7 at 8° from [10−1] and 142 at 13° from [101], with a harmonic mean of 74.3."]}, "run_times": {"this_property": ["r²SCAN single point with band energies, 10 runs (9 atoms, 200 k-points): from 10 s (bands at 234 k-points) to 58 s (bands at 2,653 k-points) on 16 vCPUs (AMD EPYC), summing to 4.2 min.", "BoltzTraP2, band interpolation and Boltzmann transport, 4 runs (9 atoms): from 3 s (5 bands, 86 irreducible k-points) to 18 s (6 bands, 1,690 irreducible k-points) on 4 vCPUs (AMD EPYC), summing to 30 s.", "BoltzTraP2, band interpolation and Boltzmann transport (9 atoms, 6 bands, 5,305 irreducible k-points): 75 s on 32 vCPUs (AMD EPYC).", "Together these used 1.8 vCPU-hours."]}}